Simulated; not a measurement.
{"material": "P2₁/m HfSe₃(001) on Ia-3 Lu₂O₃(110)", "family": "junctions of semiconductors and insulators", "design": {"substrate": "Lu2O3", "film": "HfSe3", "fit": 1}, "method": "One abrupt interface between two stoichiometric slabs in vacuum, at 0 K, with the film strained to the substrate. Indices are on the axes of each space group's standard setting. Each crystal was relaxed beforehand in r²SCAN+rVV10 in VASP. The learned potential PET-MAD ranked its faces and endings, and with D3 chose the arrangement, and but for magnetic metals and some other magnets set the film's thinning and inner displacements and each slab's far face, which DFT holds as they are. r²SCAN+rVV10 in our DFT code (PAW, 480 eV, dipole correction) relaxed up to 6 Å on each side of the interface, and the same atoms of each slab alone, for up to three pairs of endings. The values are those of the pair with the highest work of separation less the cost of its two cuts, which is the potential's less what the bare slabs gain in DFT. Band edges are those of the unstrained bulk crystals in HSE06, plus any spin–orbit shift from r²SCAN in VASP, lined up by the atoms' potentials in each slab's middle, and followed to the interface along any field there.", "check_against_measurements": {"summary": "The valence offsets were compared with published measurements on 103 pairs, whatever face was measured, and the conduction offsets on 40, many of them derived from measured gaps. They were 0.91 and 0.93 eV off (root mean square). Half of the valence offsets were within 0.38 eV, but 19 missed by over 1 eV, and the worst by 3.9 eV. Sorted afterwards, those with a face that is said to be made neutral by a partly filled plane, or with a warning of a field, did no better than predicting no change, and those with a gap of over 6 eV were about 1.2 eV off. The work and the dipole are unchecked. About a fifth of the library was added after this comparison: most of its magnets, ordered alloys and semimetals, every crystal of over 24 atoms, and those with Pr, Nd or a noble gas.", "properties": {"valence offset": {"bar": "missed, with a mean error in a change of 0.92 eV, against a bar of 0.35 and 1.76 for predicting no change", "least_change_taken_as_resolved": "0.95 eV"}, "conduction offset": {"bar": "missed, with a mean error in a change of 0.70 eV, against a bar of 0.35 and 1.42 for predicting no change", "least_change_taken_as_resolved": "0.95 eV"}}}, "warnings": ["The 4f electrons of Lu are held in the core, as for a trivalent atom, by pslibrary's PAW files with an added f projector that was set by agreement with VASP.", "Only those faces of Lu₂O₃ that have small cells were tried, so it may have one of lower energy.", "Nothing tests how far the two crystals would react in time, or whether this interface could be grown. Other faces, endings or oxygen contents can give very different values."], "caution": "Some of these results are doubtful; see the notes after them.", "substrate": {"formula": "Lu2O3", "space_group": "Ia-3", "face": "(110)", "cells_in_the_ending": 1, "outer_planes_before_relaxing": "Lu₃O₃, LuO₃ at 0.4 Å, LuO₃ at 1.8 Å, Lu₃O₂ at 2.2 Å", "on_the_relaxed_bare_face": "each element's outermost atom lies at a depth of 0.0 Å for O and 0.1 Å for Lu", "hse06_gap_eV": 5.72, "r2scan_rvv10_gap_without_spin_orbit_coupling_eV": 4.64, "spin_orbit_coupling_included": true, "bare_ionisation_energy_eV": 6.0, "bare_electron_affinity_eV": 0.29}, "film": {"formula": "HfSe3", "space_group": "P2_1/m", "face": "(001)", "cells_in_the_ending": 1, "outer_planes_before_relaxing": "Se₂, Hf at 1.6 Å, Se at 2.6 Å", "on_the_relaxed_bare_face": "each element's outermost atom lies at a depth of 0.0 Å for Se and 1.8 Å for Hf", "note": "The lattice lengths are the unstrained crystal's, and the bare levels the strained film's.", "hse06_gap_eV": 0.83, "r2scan_rvv10_gap_without_spin_orbit_coupling_eV": 0.45, "spin_orbit_coupling_included": true, "bare_ionisation_energy_eV": 5.38, "bare_electron_affinity_eV": 4.56}, "fit": "4 cells of HfSe₃(001) on 1 of Lu₂O₃(110), with [120] along [1-1-1], in 74.1 Å² and 196 atoms; the film is strained by −2.8% and −4.8% in the plane and +2.3% along its normal", "values": {"valence_offset_eV": 0.78, "conduction_offset_eV": -4.11, "work_of_separation_J_per_m2": 0.56, "shortest_distance_across_A": 2.96, "interface_dipole_eV": 0.16, "alignment": "straddling (type I), with the lower conduction edge in HfSe₃ and the higher valence edge in HfSe₃"}, "standard_errors": {}, "definitions": {"valence_offset_eV": "The film's valence edge less the substrate's.", "conduction_offset_eV": "The film's conduction edge less the substrate's.", "work_of_separation_J_per_m2": "The energy to part the interface into two relaxed slabs, with the film still strained.", "shortest_distance_across_A": "The shortest distance between an atom of the substrate and one of the film.", "interface_dipole_eV": "How far joining raises the film's levels against the substrate's, from where a common vacuum level puts them."}, "search": ["the learned potential PET-MAD, with D3's dispersion, relaxed 32 placings of 2 pairs of endings, and has a work of separation of 0.88 J/m² for this one", "Lu₂O₃ ends, before relaxing and in one cell of its face, in Lu₃O₃, LuO₃ at 0.4 Å, LuO₃ at 1.8 Å, Lu₃O₂ at 2.2 Å", "HfSe₃ ends, before relaxing and in one cell of its face, in Se₂, Hf at 1.6 Å, Se at 2.6 Å"], "other_endings": ["in the same DFT with Lu₂O₃ ending in LuO₃, Lu₃O₂ at 0.4 Å, O at 0.6 Å, Lu₃O₃ at 2.0 Å, which ranks 0.02 J/m² behind: valence offset +0.81 eV, conduction offset −4.08 eV, dipole −0.02 eV and work of separation 0.54 J/m², with a bare ionisation energy of 6.21 eV for Lu₂O₃ and Se–Lu nearest across (its joined cell's furthest atom, of O, moved 0.32 Å; less sure, for next to no gap in the joined cell and states deep in a bare slab's gap)"], "bonding": "shortest distance across 2.96 Å (Se–Lu, the film's atom first); contacts within 1.17 times their covalent radii and 0.7 Å of both atoms' shortest: Se–Lu 10.8 per nm² at 2.96–3.42 Å", "structure": {"cell_A": [[8.868, 0.0, 0.0], [-2.956, 8.36, 0.0], [0.0, 0.0, 60.48]], "symbols": "O Lu O O Lu Lu O O Lu O Lu O O O Lu Lu O O O Lu O Lu O O Lu Lu O O Lu O Lu O O O Lu Lu O O O Lu O Lu O O Lu Lu O O Lu O Lu O O O Lu Lu O O O Lu O Lu O O Lu Lu O O Lu O Lu O O O Lu Lu O O O Lu O Lu O O Lu Lu O O Lu O Lu O O O Lu Lu O O O Lu Se Se Hf Se Se Hf Se Se Se Se Hf Se Se Hf Se Se Se Se Hf Se Se Hf Se Se Se Se Hf Se Se Hf Se Se Se Se Hf Se Se Hf Se Se Se Se Hf Se Se Hf Se Se Se Se Hf Se Se Hf Se Se Se Se Hf Se Se Hf Se Se Se Se Hf Se Se Hf Se Se Se Se Hf Se Se Hf Se Se Se Se Hf Se Se Hf Se Se Se Se Hf Se Se Hf Se Se", "substrate_atoms": 100, "positions_from_the_learned_potential_A": [[0.83, 4.13, 7.74], [4.18, 0.21, 7.97], [3.72, 2.29, 7.82], [6.44, 5.72, 7.96], [1.49, 2.15, 8.14], [4.46, 6.32, 8.18], [2.37, 6.75, 7.98], [8.2, 1.87, 8.33], [-1.2, 4.03, 8.32], [2.19, 0.01, 8.36], [1.67, 5.17, 9.41], [5.08, 7.59, 9.69], [5.08, 0.77, 9.75], [3.91, 5.05, 9.72], [4.25, 2.89, 9.82], [-1.66, 7.02, 9.74], [6.37, 3.28, 9.99], [2.0, 3.0, 10.02], [-0.44, 5.22, 9.98], [7.23, 1.23, 10.08], [-0.72, 8.26, 11.34], [4.23, 6.41, 11.47], [1.97, 6.21, 11.42], [-0.43, 2.23, 11.61], [-1.47, 4.19, 11.68], [1.47, 8.36, 11.7], [6.36, 6.13, 11.76], [3.94, 2.16, 11.92], [1.69, 1.96, 11.91], [6.63, 0.07, 12.02], [-1.28, 7.18, 13.27], [6.36, 3.13, 13.35], [3.93, 5.41, 13.35], [-0.45, 5.08, 13.43], [1.67, 5.5, 13.51], [7.59, 1.32, 13.51], [1.98, 3.36, 13.59], [0.83, 7.59, 13.67], [0.83, 0.77, 13.67], [4.24, 3.27, 13.75], [3.79, 8.36, 15.0], [7.19, 4.32, 15.08], [-2.25, 6.5, 15.08], [3.66, 1.77, 15.23], [4.43, 6.27, 15.32], [1.48, 2.09, 15.32], [-0.7, 2.41, 15.4], [2.25, 6.04, 15.55], [1.67, 8.22, 15.56], [5.08, 4.18, 15.64], [7.59, 0.91, 16.89], [2.12, 3.41, 16.97], [-0.83, 4.95, 16.97], [0.97, 0.82, 17.05], [-1.67, 7.04, 17.13], [4.24, 2.86, 17.13], [0.45, 7.46, 17.21], [4.94, 7.13, 17.29], [5.46, 1.05, 17.29], [1.28, 5.36, 17.37], [5.21, 4.09, 18.62], [1.28, 2.23, 18.7], [7.9, 2.05, 18.7], [2.51, 6.41, 18.86], [4.43, -0.0, 18.94], [-1.48, 4.18, 18.94], [3.4, 1.95, 19.02], [-1.98, 6.31, 19.17], [4.63, 6.13, 19.18], [0.7, 4.27, 19.26], [4.64, 3.0, 20.56], [0.42, 7.3, 20.56], [0.98, 1.21, 20.58], [5.47, 0.89, 20.67], [7.59, 1.33, 20.78], [1.68, 5.49, 20.79], [4.93, 7.55, 20.8], [6.76, 3.45, 20.92], [3.79, 4.95, 20.89], [-1.7, 7.44, 21.02], [0.87, 4.14, 22.25], [4.23, 0.11, 22.37], [3.64, 2.28, 22.31], [6.59, 5.95, 22.5], [1.46, 2.06, 22.64], [4.39, 6.28, 22.7], [2.22, 6.57, 22.65], [8.14, 1.83, 22.81], [-1.3, 4.06, 22.94], [-0.84, 8.32, 22.96], [1.69, 4.96, 24.14], [5.14, 7.67, 24.19], [5.07, 0.73, 24.2], [3.86, 4.86, 24.12], [4.18, 2.8, 24.39], [-1.71, 7.01, 24.34], [6.32, 3.17, 24.36], [1.96, 2.87, 24.52], [-0.37, 5.41, 24.44], [7.05, 1.14, 24.53], [5.2, 1.1, 52.74], [0.63, 7.26, 52.7], [-1.52, 7.3, 51.1], [2.92, 1.03, 50.03], [-0.04, 6.26, 49.09], [1.44, 8.35, 48.03], [2.27, 0.01, 46.4], [3.55, 2.03, 46.38], [-0.03, 6.22, 43.1], [1.29, 8.23, 43.08], [-0.84, 8.26, 41.47], [3.59, 1.99, 40.41], [0.63, 7.22, 39.45], [5.07, 0.94, 38.4], [2.94, 0.97, 36.77], [-1.69, 7.17, 36.76], [0.65, 7.17, 33.47], [4.93, 0.83, 33.45], [2.79, 0.86, 31.84], [-1.64, 7.12, 30.75], [1.31, 8.17, 29.83], [-0.16, 6.08, 28.7], [3.52, 1.89, 27.21], [-0.91, 8.18, 27.11], [5.2, 7.37, 52.74], [3.59, 5.17, 52.7], [1.43, 5.21, 51.1], [2.92, 7.3, 50.03], [2.91, 4.17, 49.09], [4.39, 6.26, 48.03], [2.27, 6.29, 46.4], [3.55, 8.3, 46.38], [2.93, 4.13, 43.1], [4.25, 6.14, 43.08], [2.11, 6.17, 41.47], [3.59, 8.26, 40.41], [3.59, 5.13, 39.45], [5.07, 7.22, 38.4], [2.94, 7.24, 36.77], [1.27, 5.08, 36.76], [3.61, 5.08, 33.47], [4.93, 7.1, 33.45], [2.79, 7.13, 31.84], [1.3, 5.05, 30.76], [4.26, 6.09, 29.84], [2.77, 4.0, 28.74], [3.52, 8.17, 27.22], [2.06, 6.08, 27.1], [2.24, 3.19, 52.74], [0.63, 0.99, 52.7], [7.34, 1.03, 51.1], [-0.04, 3.12, 50.03], [5.87, 8.35, 49.09], [1.44, 2.08, 48.03], [-0.69, 2.11, 46.4], [0.59, 4.12, 46.38], [5.89, 8.31, 43.1], [1.29, 1.96, 43.08], [8.02, 1.99, 41.47], [0.63, 4.08, 40.41], [0.63, 0.95, 39.45], [2.11, 3.03, 38.4], [-0.01, 3.06, 36.77], [7.18, 0.9, 36.76], [0.65, 0.9, 33.47], [1.97, 2.92, 33.45], [-0.17, 2.95, 31.84], [7.23, 0.85, 30.77], [1.31, 1.9, 29.84], [5.75, 8.17, 28.73], [0.58, 4.0, 27.21], [7.98, 1.93, 27.21], [-0.71, 5.28, 52.74], [6.55, 3.08, 52.7], [4.39, 3.12, 51.1], [5.87, 5.21, 50.03], [5.87, 2.08, 49.09], [7.35, 4.17, 48.03], [5.22, 4.2, 46.4], [6.5, 6.21, 46.38], [5.89, 2.04, 43.1], [7.2, 4.05, 43.08], [5.07, 4.08, 41.47], [6.55, 6.17, 40.41], [6.54, 3.04, 39.45], [-0.84, 5.12, 38.4], [5.9, 5.15, 36.77], [4.22, 2.99, 36.76], [6.56, 2.99, 33.47], [-0.99, 5.01, 33.45], [5.74, 5.04, 31.84], [4.26, 2.95, 30.78], [7.23, 4.0, 29.84], [5.74, 1.91, 28.76], [6.46, 6.05, 27.18], [4.99, 3.99, 27.24]], "relaxed_positions_A": [[0.83, 4.13, 7.74], [4.18, 0.21, 7.97], [3.72, 2.29, 7.82], [6.44, 5.72, 7.96], [1.49, 2.15, 8.14], [4.46, 6.32, 8.18], [2.37, 6.75, 7.98], [8.2, 1.87, 8.33], [-1.2, 4.03, 8.32], [2.19, 0.01, 8.36], [1.67, 5.17, 9.41], [5.08, 7.59, 9.69], [5.08, 0.77, 9.75], [3.91, 5.05, 9.72], [4.25, 2.89, 9.82], [-1.66, 7.02, 9.74], [6.37, 3.28, 9.99], [2.0, 3.0, 10.02], [-0.44, 5.22, 9.98], [7.23, 1.23, 10.08], [-0.72, 8.26, 11.34], [4.23, 6.41, 11.47], [1.97, 6.21, 11.42], [-0.43, 2.23, 11.61], [-1.47, 4.19, 11.68], [1.47, 8.36, 11.7], [6.36, 6.13, 11.76], [3.94, 2.16, 11.92], [1.69, 1.96, 11.91], [6.63, 0.07, 12.02], [-1.28, 7.18, 13.27], [6.36, 3.13, 13.35], [3.93, 5.41, 13.35], [-0.45, 5.08, 13.43], [1.67, 5.5, 13.51], [7.59, 1.32, 13.51], [1.98, 3.36, 13.59], [0.83, 7.59, 13.67], [0.83, 0.77, 13.67], [4.24, 3.27, 13.75], [3.79, 8.36, 15.0], [7.19, 4.32, 15.08], [-2.25, 6.5, 15.08], [3.66, 1.77, 15.23], [4.43, 6.27, 15.32], [1.48, 2.09, 15.32], [-0.7, 2.41, 15.4], [2.25, 6.04, 15.55], [1.67, 8.22, 15.56], [5.08, 4.18, 15.64], [7.59, 0.91, 16.89], [2.12, 3.41, 16.97], [-0.83, 4.95, 16.97], [0.97, 0.82, 17.05], [-1.67, 7.04, 17.13], [4.24, 2.86, 17.13], [0.45, 7.46, 17.21], [4.94, 7.13, 17.29], [5.46, 1.05, 17.29], [1.28, 5.36, 17.37], [5.21, 4.09, 18.62], [1.28, 2.23, 18.7], [7.9, 2.05, 18.7], [2.51, 6.41, 18.86], [4.43, 0.0, 18.94], [-1.48, 4.18, 18.94], [3.4, 1.95, 19.02], [-1.98, 6.31, 19.17], [4.63, 6.13, 19.18], [0.7, 4.27, 19.26], [4.64, 3.01, 20.51], [0.43, 7.31, 20.58], [0.97, 1.21, 20.59], [5.46, 0.9, 20.66], [7.58, 1.33, 20.74], [1.68, 5.5, 20.74], [4.94, 7.55, 20.81], [6.76, 3.43, 20.91], [3.79, 4.96, 20.9], [-1.7, 7.45, 20.97], [0.87, 4.14, 22.25], [4.23, 0.11, 22.31], [3.63, 2.28, 22.28], [6.59, 5.96, 22.49], [1.46, 2.07, 22.58], [4.39, 6.29, 22.62], [2.22, 6.57, 22.63], [8.15, 1.85, 22.79], [-1.29, 4.06, 22.86], [-0.84, 8.34, 22.93], [1.68, 4.99, 24.07], [5.13, 7.65, 24.17], [5.1, 0.79, 24.13], [3.85, 4.88, 24.09], [4.2, 2.82, 24.27], [-1.71, 7.01, 24.25], [6.34, 3.17, 24.32], [2.01, 2.9, 24.47], [-0.38, 5.4, 24.41], [7.08, 1.14, 24.47], [5.22, 1.11, 52.7], [0.66, 7.27, 52.66], [-1.5, 7.31, 51.06], [2.94, 1.04, 50.0], [-0.02, 6.27, 49.05], [1.46, 8.36, 47.99], [2.29, 0.03, 46.36], [3.57, 2.04, 46.34], [-0.0, 6.23, 43.06], [1.32, 8.24, 43.04], [-0.82, 8.27, 41.43], [3.61, 2.0, 40.37], [0.66, 7.23, 39.41], [5.09, 0.96, 38.36], [2.97, 0.98, 36.73], [-1.66, 7.18, 36.72], [0.67, 7.18, 33.43], [4.95, 0.84, 33.41], [2.81, 0.87, 31.8], [-1.62, 7.14, 30.74], [1.33, 8.18, 29.77], [-0.14, 6.09, 28.64], [3.55, 1.9, 27.16], [-0.89, 8.19, 27.07], [5.22, 7.38, 52.7], [3.61, 5.18, 52.66], [1.46, 5.22, 51.06], [2.94, 7.31, 50.0], [2.94, 4.18, 49.05], [4.41, 6.27, 47.99], [2.29, 6.3, 46.36], [3.57, 8.31, 46.34], [2.95, 4.14, 43.06], [4.27, 6.15, 43.04], [2.13, 6.18, 41.43], [3.61, 8.27, 40.37], [3.61, 5.14, 39.41], [5.09, 7.23, 38.36], [2.97, 7.25, 36.73], [1.29, 5.09, 36.72], [3.63, 5.09, 33.43], [4.95, 7.11, 33.41], [2.81, 7.14, 31.8], [1.33, 5.06, 30.75], [4.29, 6.1, 29.78], [2.81, 4.01, 28.67], [3.54, 8.17, 27.18], [2.08, 6.09, 27.09], [2.27, 3.2, 52.7], [0.66, 1.0, 52.66], [7.37, 1.04, 51.06], [-0.02, 3.13, 50.0], [5.89, 8.36, 49.05], [1.46, 2.09, 47.99], [-0.67, 2.12, 46.36], [0.62, 4.13, 46.34], [5.91, 8.32, 43.06], [1.32, 1.97, 43.04], [8.05, 2.0, 41.43], [0.66, 4.09, 40.37], [0.66, 0.96, 39.41], [2.14, 3.05, 38.36], [0.01, 3.07, 36.73], [7.2, 0.91, 36.72], [0.67, 0.91, 33.43], [1.99, 2.93, 33.41], [-0.14, 2.96, 31.8], [7.25, 0.87, 30.76], [1.34, 1.91, 29.78], [5.77, 8.18, 28.66], [0.61, 4.0, 27.16], [8.01, 1.94, 27.16], [-0.69, 5.29, 52.7], [6.57, 3.09, 52.66], [4.41, 3.13, 51.06], [5.89, 5.22, 50.0], [5.89, 2.09, 49.05], [7.37, 4.18, 47.99], [5.25, 4.21, 46.36], [6.53, 6.22, 46.34], [5.91, 2.05, 43.06], [7.23, 4.06, 43.04], [5.09, 4.09, 41.43], [6.57, 6.18, 40.37], [6.57, 3.05, 39.41], [-0.82, 5.14, 38.36], [5.92, 5.16, 36.73], [4.25, 3.0, 36.72], [6.59, 3.0, 33.43], [-0.96, 5.02, 33.41], [5.77, 5.05, 31.8], [4.29, 2.96, 30.76], [7.25, 4.01, 29.78], [5.77, 1.91, 28.69], [6.49, 6.07, 27.14], [5.03, 4.0, 27.18]], "largest_force_eV_per_A": 0.059}, "notes_on_the_results": {"known_limit": "Where our DFT code holds a lanthanide's 4f shell in the core, it uses pslibrary's PAW files with an added f projector. That projector was set by agreement with VASP, so a repeat in VASP isn't wholly independent. ", "warnings": ["Alone, the slab of HfSe₃ has states deep in its gap, as a face that isn't fully reconstructed does. Its bare levels, the dipole and the work may therefore be far from a real surface's, and so may the line-up where the crystals hardly bond.", "The joined cell has next to no gap in r²SCAN, so the offsets depend on how the states there are filled."]}, "run_times": ["structure search with the learned potential PET-MAD and D3 (196 atoms): 530 s on 16 vCPUs (AMD EPYC).", "r²SCAN+rVV10 potentials and edges of a bulk crystal in our DFT code (40 atoms): 13 s on 16 vCPUs (AMD EPYC).", "HSE06 band edges of a bulk crystal in our DFT code (40 atoms): 102 s on 60 vCPUs (AMD EPYC).", "r²SCAN+rVV10 potentials and edges of a bulk crystal in our DFT code (8 atoms): 6 s on 16 vCPUs (AMD EPYC).", "HSE06 band edges of a bulk crystal in our DFT code (8 atoms): 15 s on 16 vCPUs (AMD EPYC).", "r²SCAN+rVV10 relaxation of a slab in our DFT code, 5 runs (100 to 196 atoms): 276 to 21,091 s each on 16 vCPUs (AMD EPYC, Intel Xeon).", "r²SCAN+rVV10 single point of a slab in our DFT code, 2 runs (196 atoms): 5,074 to 6,200 s each on 60 vCPUs (Intel Xeon).", "r²SCAN+rVV10 single point of a slab in our DFT code, 2 runs (100 atoms): 245 to 534 s each on 16 vCPUs (AMD EPYC, Intel Xeon).", "r²SCAN+rVV10 relaxation of a slab in our DFT code (96 atoms): 208 s on 16 vCPUs (AMD EPYC).", "r²SCAN+rVV10 single point of a slab in our DFT code (96 atoms): 179 s on 16 vCPUs (AMD EPYC)."]}